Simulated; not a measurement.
{"series": "Adsorption of the fluoromethanes on bare hexagonal La₂O₃(0001)", "what_changes": "the number of F", "about": "These values are gathered from the members' own records, and the series may have further members that aren't given here. A pair of members is compared in the methods that have both. The methods disagree on it if two put it in opposite orders, each by more than any stated margin, and it's otherwise too close to tell if one is within that margin. Signs are counted likewise. A percentage is null where the mean size is within the margin. Agreement between methods doesn't show that they're right.", "quantities": [{"quantity": "adsorption energy, in eV", "methods_and_checks": ["Plane-wave PAW DFT, with one adsorbate in a periodic slab's cell. A learned potential proposed the poses, r²SCAN+rVV10 relaxed the best, and the other functionals took its lowest structure, which they relaxed again on metals and left as it was elsewhere, so another form may be lower in them. Each value is for the lowest structure found in which the adsorbate stays whole, counted from the clean slab and the free adsorbate, and is negative for binding. A member that reacted in every start, or in effect in its lowest structure, is missing. Reactions weren't searched for and no barrier was calculated, so a member with no remark on a lower product may be only metastable too. Members can also differ in their cell, as each one's coverage shows, and unlike surfaces in their slab's thickness and in how fully they're ended."], "members": [{"member": "CH4", "note": "0.8 per nm²; C partly bonded to the surface's La at 3.27 Å", "r²SCAN+rVV10": -0.21, "rev-vdW-DF2": -0.16, "RPBE-D3": -0.18, "HSE06-D3": -0.27, "ωB97M-V": -0.22}, {"member": "CHF3", "note": "0.8 per nm²; F bonded to the surface's La at 2.95 Å; its class is unchecked against measurements", "r²SCAN+rVV10": -0.39, "rev-vdW-DF2": -0.27, "RPBE-D3": -0.21, "HSE06-D3": -0.35, "ωB97M-V": -0.38}, {"member": "CF4", "note": "0.8 per nm²; F bonded to the surface's La at 2.96 Å; its class is unchecked against measurements", "r²SCAN+rVV10": -0.29, "rev-vdW-DF2": -0.18, "RPBE-D3": -0.12, "HSE06-D3": -0.24, "ωB97M-V": -0.27}], "agreement": {"margin": 0.05, "all methods": {"on_each_member's_sign": {"agree": 3, "disagree": 0}, "on_each_pair's_order": {"agree": 1, "disagree": 1, "too_close_to_tell": 1}}, "rev-vdW-DF2 against r²SCAN+rVV10": {"on_each_member's_sign": {"agree": 3, "disagree": 0}, "on_each_pair's_order": {"agree": 2, "disagree": 0, "too_close_to_tell": 1}, "mean_difference": 0.0933, "mean_absolute_difference_as_percent_of_the_mean_size": 31.5, "mean_absolute_difference_in_changes_between_members_as_percent_of_their_mean_size": 38.9}, "RPBE-D3 against r²SCAN+rVV10": {"on_each_member's_sign": {"agree": 3, "disagree": 0}, "on_each_pair's_order": {"agree": 1, "disagree": 1, "too_close_to_tell": 1}, "mean_difference": 0.127, "mean_absolute_difference_as_percent_of_the_mean_size": 42.7, "mean_absolute_difference_in_changes_between_members_as_percent_of_their_mean_size": 83.3}, "HSE06-D3 against r²SCAN+rVV10": {"on_each_member's_sign": {"agree": 3, "disagree": 0}, "on_each_pair's_order": {"agree": 2, "disagree": 0, "too_close_to_tell": 1}, "mean_difference": 0.01, "mean_absolute_difference_as_percent_of_the_mean_size": 16.9, "mean_absolute_difference_in_changes_between_members_as_percent_of_their_mean_size": 61.1}, "ωB97M-V against r²SCAN+rVV10": {"on_each_member's_sign": {"agree": 3, "disagree": 0}, "on_each_pair's_order": {"agree": 2, "disagree": 0, "too_close_to_tell": 1}, "mean_difference": 0.00667, "mean_absolute_difference_as_percent_of_the_mean_size": 4.5, "mean_absolute_difference_in_changes_between_members_as_percent_of_their_mean_size": 16.7}}}]}